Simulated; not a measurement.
{"title": "Ordered monolayers of R–SiMe₂(NMe₂) (R = dodecyl) on hydroxylated monoclinic HfO₂(001), with 7.6 bridging OH per nm²", "method": "Plane-wave PAW DFT in VASP 6.6.1, at 0 K with no vibrations. rev-vdW-DF2 relaxed the structures, and r²SCAN+rVV10, optB88-vdW and BEEF-vdW are single points on those. The three vdW-DFs use VASP's recommended PAW datasets at 500 eV, and r²SCAN+rVV10 harder ones at 600 eV. The single points have real-space projectors, a dipole correction and on a metal a finer mesh of k-points than the relaxations. Smearing is Gaussian, of 0.15 eV on a metal and otherwise 0.03, and energies are extrapolated to none. At each density, rigid molecules with extended chains were packed from random starts, the learned potential PET-MAD-S with D3 relaxed and varied the best of those, and DFT relaxed the lowest few. The free molecule is the lowest of up to four conformers, with its chain extended. Where a layer seemed to lie too high it had a further start, which was built from a like layer with another tail or on a like face, or came from a longer search on the potential.", "known_errors": "This kind of calculation missed our marks against measured monolayers, each of which was compared at its measured density, or else at the one with the lowest energy per molecule. For 33 layers the change of work function was off by 0.5 to 0.6 eV (69 to 87%, by the functional), mostly too negative, which is about as poor as guessing one value. Only 8 of those were measured from a clean face, and there rev-vdW-DF2 was off by 0.4 eV (56%). The tilts of 22 were off by 23° (109%), mostly too large. The thicknesses of 13 were off by 18%, and the densities of 18 by 19%, both mostly too small. The energies are unchecked. A second, harder search of 55 random layers found a packing over 0.1 eV lower for 3 of them, by up to 0.3 eV (16%). It moved their changes of work function, which depend strongly on the packing, by about 0.14 eV (12%) on average, and by up to 1.6 eV. Finer k-points moved 16 layers' energies by at most 0.02 eV (0.3% on average). The layer is a perfect crystal with at most three molecules in its cell, on a flat face. So small a cell can space the heads unevenly, which overstates a layer's crowding. A real layer has disordered chains, domains and pinholes, and may rebuild the face, as thiolates do on Cu, Ag and Au by binding adatoms. The search started from the stated form of the head, with acidic protons free to move, so another form may be lower. No barrier to forming the layer, or to its falling apart, was calculated. The energies leave out the entropy that a gas loses on binding, and any solvent, so they don't by themselves say which density forms. ", "face": {"name": "hydroxylated monoclinic HfO₂(001), with 7.6 bridging OH per nm²", "made": "The slab was cut from the bulk crystal, with 4 trilayers, of which the lowest is held. Water was split on it, at places that were sought with the learned potential PET-MAD and ranked in r²SCAN+rVV10. Its back has the same ending, which is held too. It keeps the lattice constants of r²SCAN+rVV10, and was relaxed again in each layer's own cell."}, "molecule": {"formula": "C₁₆H₃₇NSi", "smiles": "CN(C)[Si](C)(C)CCCCCCCCCCCC", "R": "dodecyl"}, "equation": "O–H* + R–SiMe₂(NMe₂) → O–SiMe₂R* + HNMe₂", "notation": "* marks what is on the face, and a negative energy is downhill from the clean face and the gas. A tilt is from the face's normal, and the thickness runs from the clean face's highest atom to each molecule's highest, both other than H, and is averaged over the cell's molecules. The change of work function is that of the vacuum level over the face, against that under the slab. It leaves out band bending.", "layers": [{"molecules_per_nm²": 2.53, "area_per_molecule_Å²": 39.6, "molecules_in_the_cell": 2, "k_points": "2×3", "energy_of_the_equation_per_molecule_eV": {"rev-vdW-DF2": -1.57, "r²SCAN+rVV10": -1.65, "optB88-vdW": -2.07, "BEEF-vdW": -1.3}, "energy_per_area_in_rev-vdW-DF2_eV_per_nm²": -4.0, "change_of_work_function_eV": {"rev-vdW-DF2": -0.34, "r²SCAN+rVV10": -0.32, "optB88-vdW": -0.34, "BEEF-vdW": -0.3}, "tilt_of_each_tail_degrees": [66, 52], "thickness_Å": 9.9, "gauche_bonds_within_the_cell's_tails": 1, "each_molecule's_bonds_to_the_face_Å": ["Si–O 1.68", "Si–O 1.69"], "packings_relaxed_with_the_potential": 80, "DFT's_other_packings_above_it_eV_per_molecule": [0.13, 0.2, 0.2]}], "structure_of_one_layer": {"molecules_per_nm²": 2.53, "cell_Å": [[-10.179, 5.184, 0.0], [-5.089, -5.184, 0.0], [0.0, 0.0, 48.0]], "atoms_Å": ["O -6.35 1.32 1.47 held", "H -6.89 1.96 1.00 held", "O -10.93 -1.30 1.77 held", "O -14.08 0.79 2.10 held", "H -14.70 0.19 1.64 held", "Hf -12.27 -0.22 2.69 held", "Hf -5.11 2.41 2.92 held", "O -3.36 -1.75 3.22 held", "O -11.68 1.22 4.03 held", "O -11.23 3.89 4.31", "O -4.28 -3.53 4.85", "Hf -7.71 2.77 5.20", "Hf -10.57 0.21 5.66", "O -8.88 -0.93 5.95", "O -7.05 1.33 6.61", "O -1.46 -1.35 6.87", "O -4.74 -4.31 7.55", "Hf -3.03 -0.23 7.82", "Hf -5.89 2.40 8.29", "O -4.19 -1.73 8.57", "O -12.55 1.27 9.18", "O -12.09 -1.24 9.46", "O -5.21 1.81 10.30", "Hf -8.50 2.75 10.55", "Hf -1.37 0.24 10.81", "O -9.67 -0.75 11.39", "H -9.02 -0.04 11.71", "O -7.86 1.23 11.73", "O -12.37 -1.34 12.01", "O -6.35 -3.86 1.47 held", "H -6.89 -3.22 1.00 held", "O -5.84 -1.30 1.77 held", "O -8.99 0.79 2.10 held", "H -9.61 0.19 1.64 held", "Hf -7.19 -0.22 2.69 held", "Hf -5.11 -2.78 2.92 held", "O -8.45 3.44 3.22 held", "O -6.59 1.22 4.03 held", "O -11.23 -1.30 4.31", "O -9.37 1.64 4.84", "Hf -7.72 -2.41 5.20", "Hf -5.48 0.22 5.66", "O -3.78 -0.91 5.93", "O -7.05 -3.86 6.60", "O -11.64 -1.35 6.89", "O -9.82 0.89 7.54", "Hf -13.21 -0.24 7.82", "Hf -5.90 -2.79 8.28", "O -9.29 3.46 8.60", "O -7.46 1.28 9.19", "O -7.00 -1.23 9.46", "O -5.20 -3.41 10.28", "Hf -8.52 -2.39 10.58", "Hf -11.52 0.20 10.81", "O -4.54 -0.72 11.16", "H -3.92 -0.02 11.56", "O -2.85 1.24 11.70", "O -7.08 -1.42 12.04", "O -11.44 1.32 1.47 held", "H -11.98 1.96 1.00 held", "O -10.93 3.89 1.77 held", "O -3.90 0.79 2.10 held", "H -4.53 0.19 1.64 held", "Hf -2.10 -0.22 2.69 held", "Hf -10.20 2.41 2.92 held", "O -8.45 -1.75 3.22 held", "O -6.59 -3.96 4.03 held", "O -6.14 -1.29 4.31", "O -4.28 1.65 4.84", "Hf -2.62 -2.41 5.20", "Hf -5.48 -4.97 5.66", "O -8.87 4.27 5.94", "O -12.14 1.33 6.60", "O -6.56 -1.34 6.89", "O -4.73 0.89 7.55", "Hf -8.12 -0.23 7.83", "Hf -10.98 2.40 8.27", "O -9.31 -1.67 8.65", "O -7.48 -3.89 9.18", "O -1.90 -1.22 9.44", "O -10.28 1.77 10.29", "Hf -3.41 -2.42 10.51", "Hf -6.42 0.21 10.81", "O -9.70 4.43 11.24", "H -14.15 -0.07 11.59", "O -12.91 1.28 11.71", "O -2.15 -1.35 12.00", "H -11.76 3.19 12.44", "Si -7.38 3.72 13.69", "C -6.31 2.30 14.25", "C -9.17 3.42 14.21", "C -6.73 5.31 14.47", "C -7.09 5.41 15.97", "C -6.34 6.51 16.73", "C -4.85 6.22 16.91", "C -4.14 7.21 17.83", "C -2.63 6.99 17.88", "C -1.90 7.93 18.85", "C -0.38 7.78 18.79", "C 0.37 8.71 19.75", "C 1.89 8.59 19.66", "C 2.64 9.52 20.61", "C 4.16 9.34 20.54", "H -6.87 1.36 14.25", "H -5.46 2.20 13.55", "H -5.89 2.47 15.26", "H -9.55 2.48 13.76", "H -9.21 3.30 15.30", "H -9.84 4.24 13.93", "H -7.14 6.19 13.94", "H -5.63 5.33 14.33", "H -8.18 5.57 16.06", "H -6.88 4.44 16.47", "H -6.80 6.64 17.72", "H -6.47 7.47 16.20", "H -4.72 5.19 17.31", "H -4.34 6.22 15.93", "H -4.35 8.24 17.50", "H -4.56 7.13 18.85", "H -2.41 5.94 18.15", "H -2.21 7.13 16.86", "H -2.17 8.97 18.63", "H -2.25 7.74 19.88", "H -0.10 6.73 19.02", "H -0.03 7.97 17.76", "H 0.07 9.76 19.54", "H 0.04 8.51 20.79", "H 2.18 7.54 19.86", "H 2.21 8.79 18.61", "H 2.38 10.57 20.37", "H 2.29 9.34 21.64", "H 4.45 8.33 20.86", "H 4.53 9.47 19.51", "H 4.68 10.06 21.19", "Si -6.55 -1.86 13.59", "C -5.92 -3.63 13.74", "C -7.96 -1.56 14.79", "C -5.01 -0.89 14.11", "C -4.74 -0.88 15.63", "C -3.35 -0.33 15.93", "C -2.91 -0.41 17.39", "C -1.51 0.20 17.59", "C -0.91 0.01 18.98", "C 0.45 0.69 19.11", "C 1.13 0.52 20.46", "C 2.48 1.24 20.54", "C 3.22 1.06 21.86", "C 4.59 1.75 21.88", "C 5.35 1.54 23.19", "H -6.70 -4.40 13.72", "H -5.16 -3.84 12.96", "H -5.38 -3.72 14.70", "H -8.31 -0.52 14.72", "H -8.81 -2.22 14.57", "H -7.64 -1.74 15.83", "H -5.00 0.16 13.75", "H -4.15 -1.37 13.61", "H -5.51 -0.29 16.16", "H -4.82 -1.91 16.04", "H -3.31 0.73 15.60", "H -2.61 -0.87 15.31", "H -3.63 0.12 18.04", "H -2.90 -1.46 17.72", "H -0.82 -0.24 16.84", "H -1.56 1.28 17.35", "H -1.60 0.42 19.75", "H -0.82 -1.07 19.20", "H 1.12 0.29 18.32", "H 0.35 1.77 18.88", "H 0.47 0.89 21.26", "H 1.28 -0.56 20.67", "H 3.13 0.88 19.72", "H 2.33 2.32 20.35", "H 2.61 1.44 22.70", "H 3.36 -0.03 22.06", "H 5.19 1.36 21.04", "H 4.45 2.83 21.69", "H 4.80 1.97 24.04", "H 5.51 0.47 23.39", "H 6.34 2.02 23.15"]}, "run_times": ["rev-vdW-DF2 relaxation of a molecule in VASP, with the learned potential PET-MAD-S choosing the steps, 4 runs (55 atoms): 516 to 1,080 s each on 32 vCPUs (AMD EPYC).", "single points of a molecule in VASP, in rev-vdW-DF2, optB88-vdW, BEEF-vdW (55 atoms): 659 s on 32 vCPUs (AMD EPYC).", "single points of a molecule in VASP, in r²SCAN+rVV10 (55 atoms): 802 s on 32 vCPUs (Intel Xeon).", "rev-vdW-DF2 relaxation of a molecule in VASP, with the learned potential PET-MAD-S choosing the steps (10 atoms): 458 s on 8 vCPUs (AMD EPYC).", "single points of a molecule in VASP, in rev-vdW-DF2, optB88-vdW, BEEF-vdW (10 atoms): 708 s on 8 vCPUs (AMD EPYC).", "single points of a molecule in VASP, in r²SCAN+rVV10 (10 atoms): 599 s on 8 vCPUs (AMD EPYC).", "search over packings with the learned potential PET-MAD-S and D3 (180 atoms): 1,259 s on 32 vCPUs (Intel Xeon).", "rev-vdW-DF2 relaxation in VASP, with the learned potential PET-MAD-S choosing the steps, 6 runs (90 to 180 atoms): 946 to 2,721 s each on 32 vCPUs (AMD EPYC, Intel Xeon).", "single points in VASP, in rev-vdW-DF2, optB88-vdW, BEEF-vdW, 2 runs (90 to 180 atoms): 1,264 to 2,452 s each on 32 vCPUs (AMD EPYC).", "single points in VASP, in r²SCAN+rVV10, 2 runs (90 to 180 atoms): 1,902 to 3,149 s each on 32 vCPUs (AMD EPYC, Intel Xeon).", "single points in VASP, in rev-vdW-DF2, with spin (180 atoms): 1,323 s on 32 vCPUs (Intel Xeon)."]}